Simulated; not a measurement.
{"formula": "YTa4C4", "space_group": "I4/m", "property": "orbital make-up of the electronic states", "method": {"name": "r²SCAN, with Löwdin's projections of the states", "program": "our DFT code", "known_error": "In our tests on 61 crystals, our DFT code and VASP agreed within 0.05 eV on a centre and 1 point on a share nine times in ten, but another choice of orbitals often changes a share by 10 to 60% of itself, and typically moves a centre by 0.1 eV, or by 0.3 for an early metal's d and 0.7 for a metal's p."}, "notes": ["Our DFT code projects the states on free atoms' orbitals, made orthogonal by Löwdin's method, and our own script averages over energy, so counts and shares are approximate.", "A shell's centre is the mean energy of the middle 80% of its filled states, over all its element's atoms, and its marks are the means around their 10% and 90% points. Its count includes its share of the bonds, so a formally empty shell has one too.", "Energies are from the Fermi level, and states are counted down to −17 eV. A shell may have gaps between its marks, so its centre is a mean and needn't be a level. Weight in a distant band can pull a mark far out, and the centre too.", "Densities of states are of both spins, and are converged to about 5%, except beside narrow peaks and in dips. Those at the Fermi level are averaged over about 0.1 eV, so beside a steep edge they take in its tail.", "The rest of the states lies in shells that aren't named, such as most elements' outer s, or in no orbital, as between the atoms. Most metals' empty p shells aren't projected on, so their neighbours' counts and shares take in part of that weight.", "The d shell of Y is wide enough to take in part of the neighbours' states, so its weight in the filled states and at the Fermi level can be too high.", "These states are calculated without spin–orbit coupling, which would split Ta 5d."], "values": {"filled_shells": {"Y 4d": {"electrons_per_atom": 2.2, "centre_eV": null, "lower_mark_eV": null, "upper_mark_eV": -0.6}, "Ta 5d": {"electrons_per_atom": 3.7, "centre_eV": null, "lower_mark_eV": null, "upper_mark_eV": -1.1}, "C 2p": {"electrons_per_atom": 3.3, "centre_eV": -4.69, "lower_mark_eV": -6.6, "upper_mark_eV": -2.8}}, "states_at_the_fermi_level_per_eV_per_atom": 0.21, "mean_states_per_eV_per_atom_in_ranges_from_the_fermi_level": {"−1.5 to 0 eV": 0.27, "−0.3 to 0 eV": 0.2, "0 to 0.3 eV": 0.22, "0 to 1.5 eV": 0.41}, "shares_at_the_fermi_level_percent": {"Ta 5d": 63, "Y 4d": 18, "C 2p": 13, "the rest": 6}, "states_at_the_fermi_level_per_eV_per_atom_of_its_element": {"Y 4d": 0.34, "Ta 5d": 0.3, "C 2p": 0.063}}, "structure": {"cell": {"a": 7.324, "c": 4.415}, "sites": [["Y", "2a", 0, 0, 0], ["Ta", "8h", 0.1772, 0.3838, 0], ["C", "8h", 0.1034, 0.6876, 0]], "relaxed_in": "r²SCAN", "starting_structure": "a guess, made by putting other elements into another crystal's structure, and relaxing or resizing it with learned potentials"}, "ground_state": {"method": "r²SCAN", "program": "our DFT code", "energy_above_hull_meV_per_atom": 0, "magnetic_order": "none"}, "notes_on_the_results": {"notes": ["Part of Y 4d lies far down, among the s bands, which pull its lower mark down to −10.1 eV, and can pull its centre too, which comes out at −3.32 eV, so neither is given as a value.", "Part of Ta 5d lies far down, among the s bands, which pull its lower mark down to −9.9 eV, and can pull its centre too, which comes out at −4.23 eV, so neither is given as a value.", "Within 1.5 eV of the Fermi level the density of states, per eV and atom and averaged over about 0.1 eV, is highest (0.52) at +0.80 eV. Within 1.5 eV of the Fermi level it is lowest (0.20) at −0.10 eV."]}, "run_times": {"this_property": ["Our DFT code, r²SCAN single point with density of states (9 atoms, 9×9×9 k-mesh, 17×17×17 k-mesh for the density of states): 17 s on 16 vCPUs (AMD EPYC)."]}}